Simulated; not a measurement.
{"formula": "RaCa2Y6O12", "space_group": "P-6", "property": "effective masses", "method": {"name": "r²SCAN without spin–orbit coupling or phonons, as the bare bands' conductivity masses, averaged over each edge's carriers at 300 K", "program": "The DFT code and BoltzTraP2 26.3.1"}, "notes": ["A carrier's mass is the harmonic mean over directions.", "The distance to the next band is the least at one k-point, among the states within 0.1 eV of the edge.", "The remaining notes are on the crystal's structure and ground state.", "Nearly all the compounds of Ra from which the hull is built are copies of like elements' compounds, so a missing competing phase is likelier than usual.", "The gap in r²SCAN is typically 20 to 30% too narrow, by our tests."], "caution": "Some of these results are doubtful; see the notes after them.", "structure": {"cell": {"a": 10.259, "c": 3.383}, "sites": [["Ra", "1a", 0, 0, 0], ["Ca", "1c", "1/3", "2/3", 0], ["Ca", "1f", "2/3", "1/3", 0.5], ["Y", "3j", 0.0021, 0.35, 0], ["Y", "3k", 0.3494, 0.3481, 0.5], ["O", "3j", 0.1138, 0.802, 0], ["O", "3j", 0.53, 0.3939, 0], ["O", "3k", 0.1313, 0.5267, 0.5], ["O", "3k", 0.2821, 0.1002, 0.5]], "relaxed_in": "r²SCAN", "starting_structure": "a guess, made by putting other elements into another crystal's structure, with its cell estimated from like compounds, by learned potentials and a fit to DFT's volumes"}, "values": {"electron_mass_mₑ": 0.57, "electron_masses_by_direction_mₑ": {"in the ab plane": 2.4, "along c": 0.23}, "electron_density_of_states_mass_mₑ": 0.96, "effective_density_of_conduction_states_at_300_K_per_cm3": 2.4e+19, "conduction_bottom_at": "Γ", "distance_to_the_next_conduction_band_eV": 0.95, "hole_mass_mₑ": 6.4, "hole_masses_by_direction_mₑ": {"in the ab plane": 6.3, "along c": 6.7}, "hole_density_of_states_mass_mₑ": 10, "effective_density_of_valence_states_at_300_K_per_cm3": 8e+20, "valence_top_at": "Γ", "distance_to_the_next_valence_band_eV": 0.0}, "ground_state": {"method": "r²SCAN", "program": "dft", "energy_above_hull_meV_per_atom": 35, "magnetic_order": "none"}, "notes_on_the_results": {"notes": ["Two bands meet at the valence top, to within 5 meV."], "on_the_method": {"known_error": "We have no test on bands as narrow as its holes', whose masses depend strongly on the functional, and whose real carriers often hop as small polarons, while in our tests the electrons' masses of 12 semiconductors were 8% off HSE06's."}}, "run_times": {"this_property": ["r²SCAN single point with band energies, 6 runs (21 atoms, 63 k-points): from 16 s (bands at 28 k-points) to 2.7 min (bands at 320 k-points) on 16 vCPUs (Intel Xeon), summing to 8.0 min.", "BoltzTraP2, band interpolation and Boltzmann transport (21 atoms, 9 bands, 534 irreducible k-points): 25 s on 4 vCPUs (AMD EPYC).", "Together these used 2.2 vCPU-hours."]}}